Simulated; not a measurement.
{"material": "Fm-3m CaF₂(110) on R3c BiFeO₃(11-20)", "family": "junctions of semiconductors and insulators", "design": {"substrate": "BiFeO3", "film": "CaF2", "fit": 1}, "method": "One abrupt interface between two stoichiometric slabs in vacuum, at 0 K, with the film strained to the substrate. Indices are on the axes of each space group's standard setting. Each crystal was relaxed beforehand in r²SCAN+rVV10 in VASP. The learned potential PET-MAD ranked its faces and endings, and with D3 chose the arrangement, and but for magnetic metals and some other magnets set the film's thinning and inner displacements and each slab's far face, which DFT holds as they are. r²SCAN+rVV10 in our DFT code (PAW, 480 eV, dipole correction) relaxed up to 6 Å on each side of the interface, and the same atoms of each slab alone, for up to three pairs of endings. The values are those of the pair with the highest work of separation less the cost of its two cuts, which is the potential's less what the bare slabs gain in DFT. Band edges are those of the unstrained bulk crystals in HSE06, plus any spin–orbit shift from r²SCAN in VASP, lined up by the atoms' potentials in each slab's middle, and followed to the interface along any field there.", "check_against_measurements": {"summary": "The valence offsets were compared with published measurements on 103 pairs, whatever face was measured, and the conduction offsets on 40, many of them derived from measured gaps. They were 0.91 and 0.93 eV off (root mean square). Half of the valence offsets were within 0.38 eV, but 19 missed by over 1 eV, and the worst by 3.9 eV. Sorted afterwards, those with a face that is said to be made neutral by a partly filled plane, or with a warning of a field, did no better than predicting no change, and those with a gap of over 6 eV were about 1.2 eV off. The work and the dipole are unchecked. About a fifth of the library was added after this comparison: most of its magnets, ordered alloys and semimetals, every crystal of over 24 atoms, and those with Pr, Nd or a noble gas.", "properties": {"valence offset": {"bar": "missed, with a mean error in a change of 0.92 eV, against a bar of 0.35 and 1.76 for predicting no change", "least_change_taken_as_resolved": "0.95 eV"}, "conduction offset": {"bar": "missed, with a mean error in a change of 0.70 eV, against a bar of 0.35 and 1.42 for predicting no change", "least_change_taken_as_resolved": "0.95 eV"}}}, "known_limit": "Our DFT code often warns that a k-mesh, which is shifted off Γ, lacks the crystal's symmetry. For 107 bulk crystals with that warning, the HSE06 gaps were within 0.1 eV of VASP's. Its effect on the slabs is untested.", "warnings": ["HSE06 can miss a magnet's gap by over 1 eV. It makes those of iron(III)'s and chromium(III)'s oxides too wide, and those of manganese(II)'s compounds too narrow.", "Nothing tests how far the two crystals would react in time, or whether this interface could be grown. Other faces, endings or oxygen contents can give very different values."], "caution": "Some of these results are doubtful; see the notes after them.", "substrate": {"formula": "BiFeO3", "space_group": "R3c", "lattice_lengths_A": [5.558, 5.558, 13.717], "face": "(11-20)", "cells_in_the_ending": 1, "outer_planes_before_relaxing": "O₂, O at 0.9 Å, Bi₂Fe₂ at 1.3 Å, O at 1.7 Å (the cut goes through a plane of O₃, and leaves it partly filled, with O₂)", "on_the_relaxed_bare_face": "each element's outermost atom lies at a depth of 0.0 Å for O, 0.7 Å for Bi and 1.3 Å for Fe", "space_group_note": "The group is that without the spins. The cell was relaxed in a magnetic order of lower symmetry.", "hse06_gap_eV": 3.38, "r2scan_rvv10_gap_without_spin_orbit_coupling_eV": 1.89, "spin_orbit_coupling_included": false, "bare_ionisation_energy_eV": 6.34, "bare_electron_affinity_eV": 2.96}, "film": {"formula": "CaF2", "space_group": "Fm-3m", "lattice_lengths_A": [5.427, 5.427, 5.427], "face": "(110)", "cells_in_the_ending": 1, "outer_planes_before_relaxing": "CaF₂, CaF₂ at 1.9 Å", "on_the_relaxed_bare_face": "each element's outermost atom lies at a depth of 0.0 Å for F and 0.2 Å for Ca", "note": "The lattice lengths are the unstrained crystal's, and the bare levels the strained film's.", "hse06_gap_eV": 9.49, "r2scan_rvv10_gap_without_spin_orbit_coupling_eV": 7.94, "spin_orbit_coupling_included": false, "bare_ionisation_energy_eV": 8.78, "bare_electron_affinity_eV": -0.71}, "fit": "2 cells of CaF₂(110) on 1 of BiFeO₃(11-20), with [001] along [1-10-1], in 44.0 Å² and 130 atoms; the film is strained by +3.2% and +2.4% in the plane and −2.5% along its normal", "values": {"valence_offset_eV": -3.11, "conduction_offset_eV": 3.0, "work_of_separation_J_per_m2": 1.12, "shortest_distance_across_A": 2.27, "interface_dipole_eV": -0.67, "alignment": "straddling (type I), with the lower conduction edge in BiFeO₃ and the higher valence edge in BiFeO₃"}, "standard_errors": {}, "definitions": {"valence_offset_eV": "The film's valence edge less the substrate's.", "conduction_offset_eV": "The film's conduction edge less the substrate's.", "work_of_separation_J_per_m2": "The energy to part the interface into two relaxed slabs, with the film still strained.", "shortest_distance_across_A": "The shortest distance between an atom of the substrate and one of the film.", "interface_dipole_eV": "How far joining raises the film's levels against the substrate's, from where a common vacuum level puts them."}, "search": ["the learned potential PET-MAD, with D3's dispersion, relaxed 30 placings of 3 pairs of endings, and has a work of separation of 1.13 J/m² for this one", "BiFeO₃ ends, before relaxing and in one cell of its face, in O₂, O at 0.9 Å, Bi₂Fe₂ at 1.3 Å, O at 1.7 Å (the cut goes through a plane of O₃, and leaves it partly filled, with O₂)", "CaF₂ ends, before relaxing and in one cell of its face, in CaF₂, CaF₂ at 1.9 Å", "the potential has no spin, and was given Ga in place of Fe"], "other_endings": ["in the same DFT with BiFeO₃ ending in O, O at 0.4 Å, O at 1.3 Å, Bi₂Fe₂ at 1.7 Å (the cut goes through a plane of O₂, and leaves it partly filled, with O), which ranks 0.17 J/m² behind: valence offset −2.76 eV, conduction offset +3.35 eV, dipole −1.18 eV and work of separation 1.01 J/m², with a bare ionisation energy of 7.20 eV for BiFeO₃ and Ca–O nearest across (its joined cell's furthest atom, of Bi, moved 0.90 Å; less sure, for a rearranged bare slab)", "in the same DFT with BiFeO₃ ending in O, O at 0.4 Å, O at 1.1 Å, Bi₂Fe₂ at 1.5 Å (the cut goes through a plane of O₃, and leaves it partly filled, with O), which ranks 0.30 J/m² behind: valence offset −3.31 eV, conduction offset +2.80 eV, dipole −1.85 eV and work of separation 0.94 J/m², with a bare ionisation energy of 7.32 eV for BiFeO₃ and Ca–O nearest across (its joined cell's furthest atom, of Bi, moved 0.82 Å)"], "bonding": "shortest distance across 2.27 Å (F–Bi, the film's atom first); contacts within 1.17 times their covalent radii and 0.7 Å of both atoms' shortest: F–Bi 2.3 per nm² at 2.27 Å, Ca–O 6.8 per nm² at 2.31–2.39 Å", "magnetism": ["bulk BiFeO₃ is antiferromagnetic, with 4.0 µB on Fe, which came lowest from 6 collinear starts in VASP's r²SCAN before it was relaxed, by 89 meV for each magnetic atom; longer and non-collinear orders weren't tried, and the real crystal's may differ", "in our DFT code's spheres, which differ from VASP's, its magnetic atoms nearest the interface have 3.5 to 3.6 µB on Fe, against 3.5 to 3.6 µB on Fe at the bare face; inside the slab they have 3.7 to 3.8 µB on Fe", "BiFeO₃'s cells are counted as magnetic ones, and its slab's moments needn't cancel", "BiFeO₃'s edges leave out spin–orbit coupling", "with spins started as in the bulk, the joined cell has 0.0 µB, and its parts 0.0"], "moments_of_the_structures_atoms_bohr_magnetons": [-0.19, 0.23, -0.17, -0.0, -0.0, 3.45, -3.48, 0.03, 0.17, 0.08, 0.02, -0.05, -0.08, -0.0, 0.0, 3.66, -3.72, 0.06, 0.07, 0.04, -0.07, -0.06, -0.06, -0.0, -0.0, 3.74, -3.74, 0.06, 0.06, 0.06, -0.06, -0.06, -0.07, -0.0, 0.0, 3.74, -3.74, 0.06, 0.07, 0.06, -0.07, -0.06, -0.06, -0.0, 0.0, 3.74, -3.75, 0.06, 0.04, 0.08, -0.06, -0.09, -0.05, -0.0, 0.0, 3.66, -3.74, 0.05, 0.09, -0.05, -0.09, -0.05, 0.07, 0.0, -0.0, 3.59, -3.46, 0.07, -0.18, 0.13, 0.0, 0.0, 0.0, 0.0, 0.0, -0.0, -0.0, 0.0, 0.0, 0.0, -0.0, 0.0, -0.0, -0.0, -0.0, -0.0, -0.0, -0.0, -0.0, 0.0, -0.0, -0.0, -0.0, -0.0, -0.0, -0.0, 0.0, -0.0, -0.0, -0.0, -0.0, 0.0, 0.0, 0.0, -0.0, 0.0, -0.0, -0.0, 0.0, -0.0, -0.0, -0.0, 0.0, -0.0, 0.0, -0.0, -0.0, -0.0, 0.0, 0.0, 0.0, 0.0, 0.0, 0.0, 0.0, 0.0, 0.0, -0.0, 0.0, 0.0], "structure": {"cell_A": [[5.586, 0.0, 0.0], [0.056, 7.88, 0.0], [0.0, 0.0, 51.2]], "symbols": "O O O Bi Bi Fe Fe O O O O O O Bi Bi Fe Fe O O O O O O Bi Bi Fe Fe O O O O O O Bi Bi Fe Fe O O O O O O Bi Bi Fe Fe O O O O O O Bi Bi Fe Fe O O O O O O Bi Bi Fe Fe O O O Ca F F Ca F F Ca F F Ca F F Ca F F Ca F F Ca F F Ca F F Ca F F Ca F F Ca F F Ca F F Ca F F Ca F F Ca F F Ca F F Ca F F Ca F F Ca F F Ca F F", "substrate_atoms": 70, "positions_from_the_learned_potential_A": [[3.67, 6.38, 6.97], [1.52, 2.33, 6.81], [0.54, 4.79, 7.28], [2.46, 4.11, 7.66], [2.62, 0.01, 8.1], [0.3, 2.05, 8.1], [5.26, 6.23, 7.87], [0.27, 0.14, 8.09], [2.01, 6.15, 9.23], [4.52, 2.69, 9.14], [1.66, 2.66, 9.46], [4.8, 6.05, 9.7], [3.37, 0.37, 10.34], [0.06, 7.84, 10.75], [0.07, 3.96, 10.71], [3.12, 6.07, 10.74], [3.11, 2.25, 10.69], [3.37, 4.19, 11.1], [4.91, 2.11, 11.84], [1.76, 6.56, 12.04], [4.55, 6.59, 12.22], [2.11, 2.11, 12.36], [0.61, 4.24, 13.11], [2.86, 3.97, 13.49], [2.83, 0.03, 13.49], [0.33, 2.19, 13.49], [0.36, 6.13, 13.49], [0.58, 0.3, 13.87], [2.14, 6.05, 14.61], [4.52, 2.65, 14.76], [1.73, 2.65, 15.0], [4.93, 6.05, 15.14], [3.37, 0.3, 15.88], [0.04, 0.03, 16.27], [0.07, 3.97, 16.27], [3.15, 6.13, 16.27], [3.13, 2.19, 16.27], [3.4, 4.24, 16.65], [4.9, 2.11, 17.39], [1.76, 6.59, 17.54], [4.55, 6.59, 17.78], [2.11, 2.11, 17.92], [0.61, 4.24, 18.66], [2.86, 3.97, 19.05], [2.83, 0.03, 19.05], [0.33, 2.19, 19.05], [0.36, 6.13, 19.05], [0.58, 0.3, 19.43], [2.14, 6.05, 20.17], [4.54, 2.64, 20.27], [1.71, 2.64, 20.53], [4.89, 6.03, 20.64], [3.28, 0.34, 21.41], [5.5, 0.05, 21.73], [5.52, 3.97, 21.69], [3.04, 6.11, 21.91], [2.97, 2.21, 21.94], [3.37, 4.21, 22.16], [4.79, 2.07, 22.85], [1.59, 6.52, 23.03], [4.38, 6.65, 23.26], [1.95, 2.09, 23.54], [0.28, 4.19, 24.53], [2.57, 3.62, 25.26], [2.48, 0.23, 25.1], [5.56, 2.34, 24.5], [0.24, 5.98, 24.19], [1.29, 1.97, 25.9], [0.66, 7.03, 25.61], [4.08, 2.07, 25.63], [2.5, 0.32, 44.2], [3.84, 6.23, 44.39], [1.25, 6.24, 44.39], [5.34, 6.23, 42.59], [1.08, 0.32, 42.48], [3.92, 0.32, 42.48], [2.5, 0.33, 40.6], [3.93, 6.23, 40.65], [1.17, 6.24, 40.65], [5.34, 6.24, 38.76], [1.09, 0.33, 38.76], [3.92, 0.33, 38.76], [2.5, 0.33, 36.89], [3.92, 6.24, 36.89], [1.17, 6.24, 36.89], [5.34, 6.24, 35.02], [1.09, 0.33, 35.02], [3.92, 0.33, 35.02], [2.5, 0.33, 33.15], [3.92, 6.24, 33.15], [1.17, 6.24, 33.15], [5.34, 6.23, 31.31], [1.06, 0.32, 31.25], [3.88, 0.35, 31.25], [2.41, 0.29, 29.38], [3.94, 6.24, 29.43], [1.2, 6.12, 29.41], [5.35, 6.27, 27.61], [0.41, 0.39, 28.19], [3.28, 7.59, 27.18], [2.53, 4.26, 44.2], [3.81, 2.29, 44.39], [1.23, 2.3, 44.39], [5.31, 2.29, 42.59], [1.1, 4.26, 42.48], [3.95, 4.26, 42.48], [2.53, 4.27, 40.6], [3.9, 2.29, 40.65], [1.14, 2.3, 40.65], [5.31, 2.3, 38.76], [1.12, 4.27, 38.76], [3.95, 4.27, 38.76], [2.53, 4.27, 36.89], [3.9, 2.3, 36.89], [1.14, 2.3, 36.89], [5.31, 2.3, 35.02], [1.12, 4.27, 35.02], [3.95, 4.27, 35.02], [2.53, 4.27, 33.15], [3.9, 2.3, 33.15], [1.14, 2.3, 33.15], [5.31, 2.29, 31.3], [1.13, 4.29, 31.31], [3.96, 4.23, 31.23], [2.58, 4.29, 29.39], [3.84, 2.24, 29.29], [1.17, 2.47, 29.46], [5.38, 2.45, 27.65], [1.26, 4.31, 27.32], [4.01, 4.34, 27.4]], "relaxed_positions_A": [[3.67, 6.38, 6.97], [1.52, 2.33, 6.81], [0.54, 4.79, 7.28], [2.46, 4.11, 7.66], [2.62, 0.01, 8.1], [0.3, 2.05, 8.1], [5.26, 6.23, 7.87], [0.27, 0.14, 8.09], [2.01, 6.15, 9.23], [4.52, 2.69, 9.14], [1.66, 2.66, 9.46], [4.8, 6.05, 9.7], [3.37, 0.37, 10.34], [0.06, 7.84, 10.75], [0.07, 3.96, 10.71], [3.12, 6.07, 10.74], [3.11, 2.25, 10.69], [3.37, 4.19, 11.1], [4.91, 2.11, 11.84], [1.76, 6.56, 12.04], [4.55, 6.59, 12.22], [2.11, 2.11, 12.36], [0.61, 4.24, 13.11], [2.86, 3.97, 13.49], [2.83, 0.03, 13.49], [0.33, 2.19, 13.49], [0.36, 6.13, 13.49], [0.58, 0.3, 13.87], [2.14, 6.05, 14.61], [4.52, 2.65, 14.76], [1.73, 2.65, 15.0], [4.93, 6.05, 15.14], [3.37, 0.3, 15.88], [0.04, 0.03, 16.27], [0.07, 3.97, 16.27], [3.15, 6.13, 16.27], [3.13, 2.19, 16.27], [3.4, 4.24, 16.65], [4.9, 2.11, 17.39], [1.76, 6.59, 17.54], [4.55, 6.59, 17.78], [2.11, 2.11, 17.92], [0.61, 4.24, 18.66], [2.86, 3.97, 19.05], [2.83, 0.03, 19.05], [0.33, 2.19, 19.05], [0.36, 6.13, 19.05], [0.58, 0.3, 19.43], [2.14, 6.05, 20.17], [4.51, 2.68, 20.3], [1.7, 2.67, 20.57], [4.88, 6.01, 20.68], [3.29, 0.34, 21.39], [5.48, 0.06, 21.74], [5.52, 4.01, 21.7], [3.04, 6.12, 21.93], [2.99, 2.23, 21.95], [3.37, 4.23, 22.24], [4.8, 2.04, 22.86], [1.58, 6.49, 23.06], [4.4, 6.7, 23.32], [1.96, 2.07, 23.6], [0.23, 4.18, 24.56], [2.67, 3.58, 25.31], [2.53, 0.23, 25.16], [5.66, 2.33, 24.48], [0.25, 6.0, 24.25], [1.44, 1.97, 26.03], [0.72, 7.06, 25.67], [4.15, 2.05, 25.65], [2.51, 0.32, 44.18], [3.84, 6.23, 44.37], [1.26, 6.23, 44.37], [5.34, 6.23, 42.58], [1.08, 0.32, 42.46], [3.93, 0.32, 42.46], [2.51, 0.33, 40.59], [3.93, 6.23, 40.63], [1.17, 6.24, 40.63], [5.34, 6.24, 38.75], [1.09, 0.32, 38.75], [3.92, 0.33, 38.75], [2.51, 0.33, 36.88], [3.93, 6.23, 36.88], [1.17, 6.24, 36.88], [5.34, 6.24, 35.01], [1.09, 0.32, 35.01], [3.92, 0.33, 35.01], [2.51, 0.33, 33.14], [3.93, 6.23, 33.14], [1.17, 6.24, 33.14], [5.35, 6.24, 31.28], [1.07, 0.32, 31.26], [3.88, 0.35, 31.25], [2.42, 0.3, 29.37], [3.95, 6.23, 29.44], [1.22, 6.13, 29.44], [5.38, 6.26, 27.63], [0.38, 0.39, 28.26], [3.32, 7.57, 27.23], [2.53, 4.26, 44.18], [3.81, 2.29, 44.37], [1.23, 2.29, 44.37], [5.31, 2.29, 42.58], [1.11, 4.26, 42.46], [3.96, 4.26, 42.46], [2.54, 4.27, 40.59], [3.9, 2.29, 40.63], [1.14, 2.3, 40.63], [5.31, 2.3, 38.75], [1.12, 4.26, 38.75], [3.95, 4.27, 38.75], [2.54, 4.27, 36.88], [3.9, 2.29, 36.88], [1.14, 2.3, 36.88], [5.31, 2.3, 35.01], [1.12, 4.26, 35.01], [3.95, 4.27, 35.01], [2.54, 4.27, 33.14], [3.9, 2.29, 33.14], [1.14, 2.3, 33.14], [5.31, 2.28, 31.26], [1.12, 4.28, 31.32], [3.96, 4.23, 31.24], [2.58, 4.3, 29.37], [3.87, 2.25, 29.29], [1.2, 2.47, 29.47], [5.41, 2.44, 27.64], [1.23, 4.35, 27.38], [3.99, 4.33, 27.39]], "largest_force_eV_per_A": 0.07}, "notes_on_the_results": {"warnings": ["BiFeO₃'s bare levels, and so the dipole, are those of its partly filled plane, and may be far from a real surface's. So may the line-up, where the crystals hardly bond.", "The joined cell has rearranged, moving an atom of O in BiFeO₃ by 2.1 Å, and another search could end elsewhere.", "Alone, the slab of BiFeO₃ has rearranged, moving an atom of O by 2.6 Å. Its bare levels are that slab's, and the work is measured against it."]}, "run_times": ["structure search with the learned potential PET-MAD and D3 (130 atoms): 470 s on 16 vCPUs (Intel Xeon).", "r²SCAN+rVV10 potentials and edges of a bulk crystal in our DFT code, 2 runs (3 to 10 atoms): 9 to 40 s each on 16 vCPUs (AMD EPYC, Intel Xeon).", "HSE06 band edges of a bulk crystal in our DFT code, 2 runs (3 to 10 atoms): 5 to 28 s each on 16 vCPUs (AMD EPYC, Intel Xeon).", "r²SCAN+rVV10 relaxation of a slab in our DFT code, 7 runs (60 to 130 atoms): 44 to 2,881 s each on 16 vCPUs (AMD EPYC, Intel Xeon).", "r²SCAN+rVV10 single point of a slab in our DFT code, 7 runs (60 to 130 atoms): 21 to 507 s each on 16 vCPUs (AMD EPYC, Intel Xeon)."]}